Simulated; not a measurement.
{"material": "Cmc2₁ Bi₂SiO₅(110) on Pnma YScO₃(100)", "family": "junctions of semiconductors and insulators", "design": {"substrate": "YScO3", "film": "Bi2SiO5", "fit": 1}, "method": "One abrupt interface between two stoichiometric slabs in vacuum, at 0 K, with the film strained to the substrate. Indices are on the axes of each space group's standard setting. Each crystal was relaxed beforehand in r²SCAN+rVV10 in VASP. The learned potential PET-MAD ranked its faces and endings, and with D3 chose the arrangement, and but for magnetic metals and some other magnets set the film's thinning and inner displacements and each slab's far face, which DFT holds as they are. r²SCAN+rVV10 in our DFT code (PAW, 480 eV, dipole correction) relaxed up to 6 Å on each side of the interface, and the same atoms of each slab alone, for up to three pairs of endings. The values are those of the pair with the highest work of separation less the cost of its two cuts, which is the potential's less what the bare slabs gain in DFT. Band edges are those of the unstrained bulk crystals in HSE06, plus any spin–orbit shift, lined up by the atoms' potentials in each slab's middle, and followed to the interface along any field there. The spin–orbit shifts of Bi₂SiO₅ are HSE06's own, on that build. They're how far the whole zone's edges move, against the mean potential, when the coupling is turned on. The spin–orbit shifts of YScO₃ are from r²SCAN in VASP.", "check_against_measurements": {"summary": "The valence offsets were compared with published measurements on 103 pairs, whatever face was measured, and the conduction offsets on 40, many of them derived from measured gaps. They were 0.91 and 0.93 eV off (root mean square). Half of the valence offsets were within 0.38 eV, but 19 missed by over 1 eV, and the worst by 3.9 eV. Sorted afterwards, those with a face that is said to be made neutral by a partly filled plane, or with a warning of a field, did no better than predicting no change, and those with a gap of over 6 eV were about 1.2 eV off. The work and the dipole are unchecked. About a fifth of the library was added after this comparison: most of its magnets, ordered alloys and semimetals, every crystal of over 24 atoms, and those with Pr, Nd or a noble gas.", "properties": {"valence offset": {"bar": "missed, with a mean error in a change of 0.92 eV, against a bar of 0.35 and 1.76 for predicting no change", "least_change_taken_as_resolved": "0.95 eV"}, "conduction offset": {"bar": "missed, with a mean error in a change of 0.70 eV, against a bar of 0.35 and 1.42 for predicting no change", "least_change_taken_as_resolved": "0.95 eV"}}}, "known_limit": "Our DFT code often warns that a k-mesh, which is shifted off Γ, lacks the crystal's symmetry. For 107 bulk crystals with that warning, the HSE06 gaps were within 0.1 eV of VASP's. Its effect on the slabs is untested.", "warnings": ["Nothing tests how far the two crystals would react in time, or whether this interface could be grown. Other faces, endings or oxygen contents can give very different values."], "caution": "Some of these results are doubtful; see the notes after them.", "substrate": {"formula": "YScO3", "space_group": "Pnma", "lattice_lengths_A": [5.715, 7.888, 5.417], "face": "(100)", "cells_in_the_ending": 1, "outer_planes_before_relaxing": "O₂, YO at 0.8 Å, Sc₂ at 1.1 Å, YO at 1.4 Å", "on_the_relaxed_bare_face": "each element's outermost atom lies at a depth of 0.0 Å for O, 0.7 Å for Y and 0.9 Å for Sc", "hse06_gap_eV": 6.29, "r2scan_rvv10_gap_without_spin_orbit_coupling_eV": 5.03, "spin_orbit_coupling_included": true, "bare_ionisation_energy_eV": 7.09, "bare_electron_affinity_eV": 0.8}, "film": {"formula": "Bi2SiO5", "space_group": "Cmc2_1", "lattice_lengths_A": [15.134, 5.467, 5.31], "face": "(110)", "cells_in_the_ending": 1, "outer_planes_before_relaxing": "BiO, O₃ at 1.0 Å, Si at 1.4 Å, Bi at 1.7 Å", "on_the_relaxed_bare_face": "each element's outermost atom lies at a depth of 0.0 Å for Bi, 0.5 Å for O and 1.8 Å for Si", "note": "The lattice lengths are the unstrained crystal's, and the bare levels the strained film's.", "hse06_gap_eV": 3.65, "r2scan_rvv10_gap_without_spin_orbit_coupling_eV": 3.26, "spin_orbit_coupling_included": true, "bare_ionisation_energy_eV": 6.02, "bare_electron_affinity_eV": 2.37}, "fit": "1 cell of Bi₂SiO₅(110) on 1 of YScO₃(100), with [001] along [001], in 42.7 Å² and 134 atoms; the film is strained by +2.0% and −2.0% in the plane and +0.5% along its normal", "values": {"valence_offset_eV": 0.39, "conduction_offset_eV": -2.26, "work_of_separation_J_per_m2": 1.46, "shortest_distance_across_A": 2.08, "interface_dipole_eV": -0.68, "alignment": "straddling (type I), with the lower conduction edge in Bi₂SiO₅ and the higher valence edge in Bi₂SiO₅"}, "standard_errors": {}, "definitions": {"valence_offset_eV": "The film's valence edge less the substrate's.", "conduction_offset_eV": "The film's conduction edge less the substrate's.", "work_of_separation_J_per_m2": "The energy to part the interface into two relaxed slabs, with the film still strained.", "shortest_distance_across_A": "The shortest distance between an atom of the substrate and one of the film.", "interface_dipole_eV": "How far joining raises the film's levels against the substrate's, from where a common vacuum level puts them."}, "search": ["the learned potential PET-MAD, with D3's dispersion, relaxed 32 placings, and has a work of separation of 1.54 J/m² for this one", "YScO₃ ends, before relaxing and in one cell of its face, in O₂, YO at 0.8 Å, Sc₂ at 1.1 Å, YO at 1.4 Å", "Bi₂SiO₅ ends, before relaxing and in one cell of its face, in BiO, O₃ at 1.0 Å, Si at 1.4 Å, Bi at 1.7 Å"], "other_endings": [], "bonding": "shortest distance across 2.08 Å (Bi–O, the film's atom first); contacts within 1.17 times their covalent radii and 0.7 Å of both atoms' shortest: Bi–O 4.7 per nm² at 2.08–2.22 Å, O–Y 2.3 per nm² at 2.25 Å, O–Sc 4.7 per nm² at 2.25–2.28 Å", "structure": {"cell_A": [[5.417, 0.0, 0.0], [0.0, 7.888, 0.0], [0.0, 0.0, 53.76]], "symbols": "O O Y O Sc Sc O Y O O O O Y O Sc Sc O Y O O O O Y O Sc Sc O Y O O O O Y O Sc Sc O Y O O O O Y O Sc Sc O Y O O O O Y O Sc Sc O Y O O O O Y O Sc Sc O Y O O Bi O O O O Si Bi O O Bi Si O O O O Bi Bi O O O O Si Bi O O Bi Si O O O O Bi Bi O O O O Si Bi O O Bi Si O O O O Bi Bi O O O O Si Bi O O Bi Si O O O O Bi", "substrate_atoms": 70, "positions_from_the_learned_potential_A": [[3.43, 3.81, 6.89], [3.43, 0.14, 6.89], [2.8, 5.92, 7.57], [0.57, 1.97, 7.34], [5.25, 0.12, 7.75], [5.25, 3.83, 7.75], [4.91, 5.92, 7.9], [2.65, 1.98, 7.9], [1.57, 4.49, 8.85], [1.57, 7.35, 8.85], [4.4, 3.44, 9.5], [4.4, 0.51, 9.5], [0.15, 5.92, 10.16], [1.99, 1.97, 10.17], [2.67, 0.02, 10.53], [2.67, 3.92, 10.53], [3.39, 5.92, 10.78], [5.3, 1.97, 10.92], [1.04, 4.48, 11.68], [1.05, 7.35, 11.68], [3.73, 3.41, 12.29], [3.73, 0.53, 12.29], [2.61, 5.92, 13.03], [0.7, 1.97, 13.07], [0.0, 0.0, 13.39], [0.0, 3.94, 13.39], [4.71, 5.92, 13.72], [2.81, 1.97, 13.76], [1.68, 4.48, 14.49], [1.68, 7.36, 14.49], [4.39, 3.41, 15.15], [4.39, 0.53, 15.15], [0.1, 5.92, 15.89], [2.01, 1.97, 15.92], [2.71, 0.0, 16.25], [2.71, 3.94, 16.25], [3.41, 5.92, 16.58], [5.31, 1.97, 16.61], [1.03, 4.48, 17.35], [1.03, 7.36, 17.35], [3.73, 3.41, 18.0], [3.73, 0.53, 18.0], [2.61, 5.92, 18.74], [0.7, 1.97, 18.78], [0.0, 0.0, 19.11], [0.0, 3.94, 19.11], [4.71, 5.92, 19.43], [2.81, 1.97, 19.47], [1.68, 4.48, 20.21], [1.68, 7.36, 20.21], [4.37, 3.36, 20.8], [4.39, 0.55, 20.82], [0.12, 5.94, 21.69], [2.05, 1.97, 21.77], [2.73, 7.87, 21.89], [2.74, 3.96, 21.9], [3.38, 5.91, 22.16], [5.28, 1.96, 22.36], [1.08, 4.44, 23.06], [1.12, 7.42, 23.11], [3.87, 3.42, 23.58], [3.85, 0.43, 23.62], [2.65, 6.0, 24.31], [0.46, 1.96, 24.58], [5.4, 7.82, 25.05], [0.0, 4.04, 24.89], [4.78, 5.93, 24.72], [2.6, 1.91, 24.62], [2.01, 4.18, 25.51], [1.97, 7.65, 25.73], [0.4, 2.26, 46.87], [1.99, 0.91, 46.38], [1.53, 3.85, 46.31], [4.67, 2.99, 45.28], [2.12, 6.27, 45.26], [2.24, 7.84, 45.1], [0.23, 5.07, 45.08], [3.77, 0.25, 44.5], [1.08, 0.49, 44.02], [2.9, 2.88, 43.76], [4.99, 0.47, 43.37], [4.65, 1.89, 42.71], [1.18, 4.45, 43.27], [3.92, 4.58, 43.06], [4.93, 7.16, 42.32], [2.7, 6.27, 42.15], [5.4, 3.82, 41.53], [2.25, 2.69, 41.43], [1.2, 5.49, 40.62], [3.9, 5.54, 40.51], [2.26, 0.12, 40.45], [2.37, 1.7, 40.17], [5.38, 7.09, 39.85], [3.8, 1.98, 39.38], [1.09, 2.07, 39.16], [2.67, 4.85, 38.68], [5.08, 2.35, 38.36], [4.97, 3.93, 38.09], [1.19, 6.4, 38.03], [3.91, 6.44, 37.91], [4.96, 1.37, 37.1], [2.67, 0.25, 36.95], [5.38, 5.62, 36.42], [2.25, 4.51, 36.27], [1.2, 7.31, 35.45], [3.9, 7.36, 35.34], [2.26, 1.95, 35.28], [2.37, 3.52, 35.01], [5.38, 1.02, 34.69], [3.8, 3.8, 34.21], [1.09, 3.89, 33.99], [2.67, 6.67, 33.51], [5.08, 4.17, 33.2], [4.97, 5.75, 32.92], [1.19, 0.33, 32.86], [3.91, 0.38, 32.74], [4.98, 3.19, 31.93], [2.7, 2.0, 31.71], [5.38, 7.43, 31.26], [2.22, 6.47, 31.12], [1.15, 1.22, 30.35], [3.85, 1.32, 29.98], [2.2, 3.93, 30.14], [2.34, 5.51, 29.86], [5.41, 2.79, 29.59], [3.78, 5.82, 29.06], [1.07, 5.92, 28.81], [2.56, 0.38, 27.78], [5.04, 5.91, 27.94], [4.86, 7.3, 27.16], [1.18, 2.1, 27.76], [3.59, 1.93, 26.63], [5.0, 4.55, 27.07], [2.64, 3.68, 27.44]], "relaxed_positions_A": [[3.43, 3.81, 6.89], [3.43, 0.14, 6.89], [2.8, 5.92, 7.57], [0.57, 1.97, 7.34], [5.25, 0.12, 7.75], [5.25, 3.83, 7.75], [4.91, 5.92, 7.9], [2.65, 1.98, 7.9], [1.57, 4.49, 8.85], [1.57, 7.35, 8.85], [4.4, 3.44, 9.5], [4.4, 0.51, 9.5], [0.15, 5.92, 10.16], [1.99, 1.97, 10.17], [2.67, 0.02, 10.53], [2.67, 3.92, 10.53], [3.39, 5.92, 10.78], [5.3, 1.97, 10.92], [1.04, 4.48, 11.68], [1.05, 7.35, 11.68], [3.73, 3.41, 12.29], [3.73, 0.53, 12.29], [2.61, 5.92, 13.03], [0.7, 1.97, 13.07], [0.0, 0.0, 13.39], [0.0, 3.94, 13.39], [4.71, 5.92, 13.72], [2.81, 1.97, 13.76], [1.68, 4.48, 14.49], [1.68, 7.36, 14.49], [4.39, 3.41, 15.15], [4.39, 0.53, 15.15], [0.1, 5.92, 15.89], [2.01, 1.97, 15.92], [2.71, 0.0, 16.25], [2.71, 3.94, 16.25], [3.41, 5.92, 16.58], [5.31, 1.97, 16.61], [1.03, 4.48, 17.35], [1.03, 7.36, 17.35], [3.73, 3.41, 18.0], [3.73, 0.53, 18.0], [2.61, 5.92, 18.74], [0.7, 1.97, 18.78], [0.0, 0.0, 19.11], [0.0, 3.94, 19.11], [4.71, 5.92, 19.43], [2.81, 1.97, 19.47], [1.68, 4.48, 20.21], [1.68, 7.36, 20.21], [4.37, 3.36, 20.81], [4.4, 0.54, 20.83], [0.12, 5.94, 21.68], [2.05, 1.97, 21.79], [2.73, 7.87, 21.89], [2.74, 3.96, 21.9], [3.38, 5.92, 22.17], [5.29, 1.95, 22.37], [1.08, 4.45, 23.07], [1.11, 7.43, 23.12], [3.87, 3.42, 23.59], [3.85, 0.42, 23.64], [2.65, 6.01, 24.31], [0.46, 1.96, 24.59], [5.4, 7.82, 25.06], [0.0, 4.04, 24.89], [4.78, 5.94, 24.73], [2.6, 1.92, 24.63], [2.02, 4.18, 25.51], [1.97, 7.65, 25.75], [0.39, 2.26, 46.87], [1.99, 0.92, 46.37], [1.53, 3.85, 46.31], [4.67, 2.99, 45.28], [2.12, 6.28, 45.25], [2.23, 7.85, 45.09], [0.23, 5.07, 45.08], [3.76, 0.25, 44.49], [1.07, 0.49, 44.02], [2.89, 2.88, 43.76], [4.98, 0.47, 43.37], [4.65, 1.89, 42.7], [1.17, 4.45, 43.27], [3.91, 4.58, 43.06], [4.92, 7.16, 42.31], [2.69, 6.27, 42.14], [5.4, 3.82, 41.53], [2.25, 2.69, 41.43], [1.19, 5.49, 40.62], [3.9, 5.54, 40.51], [2.26, 0.13, 40.45], [2.36, 1.7, 40.17], [5.37, 7.09, 39.85], [3.79, 1.98, 39.37], [1.08, 2.07, 39.16], [2.67, 4.85, 38.68], [5.07, 2.35, 38.36], [4.96, 3.93, 38.09], [1.19, 6.4, 38.03], [3.9, 6.45, 37.91], [4.95, 1.37, 37.1], [2.67, 0.25, 36.95], [5.37, 5.62, 36.41], [2.25, 4.51, 36.26], [1.19, 7.31, 35.45], [3.9, 7.36, 35.34], [2.26, 1.95, 35.28], [2.36, 3.52, 35.0], [5.37, 1.03, 34.68], [3.79, 3.8, 34.21], [1.08, 3.89, 33.99], [2.67, 6.67, 33.51], [5.07, 4.18, 33.19], [4.96, 5.75, 32.92], [1.19, 0.33, 32.86], [3.9, 0.38, 32.74], [4.98, 3.18, 31.94], [2.69, 2.0, 31.71], [5.37, 7.44, 31.25], [2.23, 6.47, 31.13], [1.14, 1.23, 30.35], [3.85, 1.31, 30.0], [2.2, 3.93, 30.14], [2.33, 5.51, 29.87], [5.4, 2.79, 29.59], [3.77, 5.82, 29.07], [1.06, 5.92, 28.83], [2.55, 0.39, 27.79], [5.04, 5.91, 27.96], [4.86, 7.3, 27.18], [1.17, 2.1, 27.77], [3.59, 1.94, 26.65], [5.0, 4.55, 27.07], [2.62, 3.69, 27.44]], "largest_force_eV_per_A": 0.019}, "notes_on_the_results": {"warnings": ["The comparison with measurements had no search of the whole zone, and took every spin–orbit shift from r²SCAN, so it doesn't test how the edges of Bi₂SiO₅ are found here."]}, "run_times": ["structure search with the learned potential PET-MAD and D3 (134 atoms): 294 s on 16 vCPUs (Intel Xeon).", "r²SCAN+rVV10 potentials and edges of a bulk crystal in our DFT code, 2 runs (16 to 20 atoms): 6 to 13 s each on 16 vCPUs (AMD EPYC).", "HSE06 band edges of a bulk crystal in our DFT code (20 atoms): 14 s on 60 vCPUs (AMD EPYC).", "HSE06 band edges of a bulk crystal in our DFT code (16 atoms): 21 s on 16 vCPUs (AMD EPYC).", "r²SCAN+rVV10 relaxation of a slab in our DFT code, 3 runs (64 to 134 atoms): 64 to 390 s each on 16 vCPUs (Intel Xeon).", "r²SCAN+rVV10 single point of a slab in our DFT code, 3 runs (64 to 134 atoms): 47 to 186 s each on 16 vCPUs (AMD EPYC, Intel Xeon).", "HSE06 band edges of YScO₃, at listed points and over the zone, in our DFT code (20 atoms): 14 s on 16 vCPUs (AMD EPYC).", "HSE06 band edges of Bi₂SiO₅, at listed points and over the zone, in our DFT code (16 atoms): 19 s on 16 vCPUs (AMD EPYC).", "HSE06 band edges of Bi₂SiO₅ over the zone, without and with spin–orbit coupling, each started from r²SCAN, in our DFT code (16 atoms): 125 s on 16 vCPUs (Intel Xeon)."]}